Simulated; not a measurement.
{"formula": "Ni15GaSi4", "space_group": "P4/mmm", "property": "plasma frequency and Fermi velocity", "method": {"name": "r²SCAN", "program": "The DFT code and BoltzTraP2 26.3.1", "known_error": "In our tests on 28 metals, its plasma frequencies missed the measured ones by 13% in the median and were mostly too high, most of all in the magnets Fe and FeSn, at 1.7 and 2.6 times the measured."}, "notes": ["BoltzTraP2 interpolated the bands from 120 irreducible k-points. The sums over the Fermi surface are at 300 K, without spin–orbit coupling. The plasma frequency is Drude's, unscreened. All electrons are taken to have one mean free path λ, which isn't calculated. Correlations that make electrons heavier are left out.", "These are the figures of the magnetic order that is given, and can change much with that order."], "caution": "The crystal's structure or ground state is in some doubt; see the notes after the results.", "values": {"plasma_frequency_eV": 1.91, "rms_fermi_velocity_1e5_m_per_s": 1.66, "resistivity_times_mean_free_path_1e-16_ohm_m2": 27.2, "lowest_plasma_frequency_eV": 1.74, "highest_plasma_frequency_eV": 1.99, "resistivity_times_mean_free_path_along_best_axis_1e-16_ohm_m2": 23.7, "resistivity_times_mean_free_path_along_worst_axis_1e-16_ohm_m2": 38.6, "spin_polarisation_of_current_percent": 15}, "structure": {"cell": {"a": 3.48, "c": 17.396}, "sites": [["Ni", "1a", 0, 0, 0], ["Ni", "2e", 0, 0.5, 0.5], ["Ni", "2g", 0, 0, 0.2032], ["Ni", "2g", 0, 0, 0.4009], ["Ni", "4i", 0, 0.5, 0.1044], ["Ni", "4i", 0, 0.5, 0.3017], ["Ga", "1c", 0.5, 0.5, 0], ["Si", "2h", 0.5, 0.5, 0.201], ["Si", "2h", 0.5, 0.5, 0.4006]], "relaxed_in": "r²SCAN", "starting_structure": "a guess, made by putting other elements into another crystal's structure, and relaxing or resizing it with learned potentials"}, "ground_state": {"method": "r²SCAN", "program": "dft", "energy_above_hull_meV_per_atom": 0, "magnetic_order": "ferromagnetic", "kind_of_order_is_decided_in_this_method": false}, "notes_on_the_results": {"notes": ["The plasma frequency is 1.99 eV in the ab plane and 1.74 along c, with a root mean square of 1.91.", "The resistivity times λ is 23.7 × 10⁻¹⁶ Ω m² in the ab plane and 38.6 along c, with a harmonic mean of 27.2.", "The mean plasma frequency is 1.44 eV for the majority spin and 1.25 eV for the minority spin, which add in squares. In these sums the two spins have 0.07 and 0.46 states per eV and atom, with root-mean-square velocities of 3.36 and 1.17 × 10⁵ m/s. With one relaxation time, the current's spin polarisation is 15%, in favour of the majority spin.", "The remaining notes are on the crystal's structure and ground state.", "The magnetic order is undecided, since the lowest states are too close to rank with confidence. DFT often gives a metal weak moments that the real one lacks, so this one's may not be real."]}, "run_times": {"this_property": ["r²SCAN single point with band energies, 4 runs (20 atoms, 1,024 k-points, spin-polarised): from 47 s (bands at 56 k-points) to 72 s (bands at 160 k-points) on 16 vCPUs (AMD EPYC), summing to 3.8 min.", "BoltzTraP2, band interpolation and Boltzmann transport, 2 runs (20 atoms, 30 bands): 8 s (56 irreducible k-points) and 8 s (120 irreducible k-points) on 4 vCPUs (AMD EPYC).", "Together these used 62 vCPU-minutes."]}}